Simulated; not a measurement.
{"formula": "SmLuS3", "space_group": "Cmcm", "property": "Bader charges", "method": {"name": "r²SCAN, with Bader's analysis of the density", "program": "our DFT code", "known_error": "In our tests on ten compounds of lanthanides with 4f in the core, our DFT code's charge on the lanthanide was 0.03 to 0.08 e higher than VASP's, and no other element's differed by more."}, "notes": ["A Bader charge is not an oxidation state: in a salt it's usually smaller, and in an alloy it also counts how the atoms share the space.", "Our own script averages the atoms' charges, and gives any maximum of the density on a bond between two like atoms of a non-metal or metalloid to those atoms.", "The remaining notes are on the crystal's structure and ground state.", "Sm is calculated as trivalent, with its 4f electrons held in the core, so their moment and levels are left out. Its PAW file is pslibrary's, regenerated with an added f projector that was set by agreement with VASP.", "Sm's empty 4f level may really lie below the conduction band, and narrow the gap."], "caution": "The crystal's structure or ground state is in some doubt; see the notes after the results.", "structure": {"cell": {"a": 3.828, "b": 12.49, "c": 9.435}, "sites": [["Sm", "4c", 0, 0.2524, 0.25], ["Lu", "4a", 0, 0, 0], ["S", "4c", 0, 0.911, 0.25], ["S", "8f", 0, 0.3575, 0.5649]], "relaxed_in": "r²SCAN", "starting_structure": "a guess, made by putting other elements into another crystal's structure, and relaxing or resizing it with learned potentials"}, "values": {"mean_charges_e": {"Sm": 1.97, "Lu": 1.99, "S": -1.32}, "mean_basin_volumes_Å3": {"Sm": 17.6, "Lu": 13.5, "S": 27.2}}, "ground_state": {"method": "r²SCAN", "program": "our DFT code", "energy_above_hull_meV_per_atom": 0, "magnetic_order_without_4f_moments": "none"}, "notes_on_the_results": {"notes": ["The remaining notes are on the crystal's structure and ground state.", "Learned potentials relaxed some other structures of this formula and put them higher, and DFT didn't calculate them, so one may still be lower.", "At its size, the gap in r²SCAN is typically 20 to 40% too narrow, by our tests, and can be under half the real one."]}, "run_times": {"this_property": ["Our DFT code, r²SCAN single point with Bader charges (10 atoms, 160 k-points): 23 s on 4 vCPUs (Intel Xeon)."]}}